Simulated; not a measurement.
{"formula": "Ba3Pt2ZrO9", "space_group": "P6_3/mmc", "property": "lattice thermal conductivity", "of": {"temperature_K": 300}, "method": {"name": "the phonons' Boltzmann equation with three-phonon, four-phonon and isotope scattering, and wave-like tunnelling between branches, on forces from r²SCAN", "program": "The DFT code, phono3py 4.13 and FourPhonon 1.3, with our own scripts for the force constants", "known_error": "In our test of r²SCAN near 300 K on 44 crystals that are bonded in three dimensions, it lay typically 13% above single crystals' measured values and 50% above polycrystals', and one in ten was off by a factor of 2."}, "notes": ["The crystal is taken as perfectly ordered, and any mixing of its elements on one kind of site, as in a solid solution, would usually lower the conductivity, and greatly if their masses differ widely.", "The conductivity is a mean over directions, for the perfect lattice as it is at 0 K, whether or not that survives to this temperature.", "The force constants were fitted to the forces in 44 randomly displaced supercells, with Born charges found by perturbation theory with r²SCAN.", "The strongest bonds set the cubic forces' share, which says little of a loosely held atom.", "The carriers' medians are weighted by the heat that each mode carries, and that of the free path needn't be the product of the other two. These medians follow whichever modes still carry the heat, so more scattering can raise them.", "Branches are counted from the lowest at each wavevector.", "The phonons' mesh has 147 wavevectors, and a listed mode's share of the heat is that of all its equivalent wavevectors together. The modes nearest Γ also stand for the longer waves that the mesh misses, so their shares, and those of the lowest frequencies, depend on the mesh.", "Tunnelling between branches is in the conductivity, and is left out of the shares of the heat and of the medians.", "An element's sites are numbered in the order in which the structure lists them.", "Wavevectors q are in the reciprocal axes of the conventional cell.", "The values leave out spin–orbit coupling.", "The remaining notes are on the crystal's structure and ground state.", "In our tests on compounds of Rh, Ir, Pd, Pt or Au with oxygen or a halogen, the gap in r²SCAN was typically 30 to 50% narrower than HSE06's, which may itself be too wide.", "With spin–orbit coupling a gap in r²SCAN is usually too narrow, so it needn't be nearer the real one than the gap without."], "caution": "The crystal's structure or ground state is in some doubt; see the notes after the results.", "values": {"conductivity_W_per_m_K": 3.4, "conductivity_by_axis_W_per_m_K": {"a": 3.4, "b": 3.4, "c": 3.5}, "isotopically_pure_conductivity_W_per_m_K": 3.5, "conductivity_in_100_nm_grains_W_per_m_K": 2.8, "conductivity_by_axis_within_one_100_nm_grain_W_per_m_K": {"a": 2.7, "b": 2.7, "c": 2.9}, "frequency_below_which_heat_is_carried_in_100_nm_grains_cm-1": {"50%": 77, "90%": 294}, "percent_of_heat_by_the_lowest_three_branches_in_100_nm_grains": 33, "lattice_thermal_diffusivity_mm2_per_s": 1.5, "isochoric_heat_capacity_MJ_per_m3_K": 2.34, "heat_carriers": {"median_free_path_nm": 20, "median_speed_km_per_s": 2.6, "median_lifetime_ps": 6.8, "percent_of_heat_capacity_that_carries_half_the_heat": 1.3}, "frequency_below_which_heat_is_carried_cm-1": {"50%": 56, "90%": 261}, "percent_of_heat_by_frequency_cm-1": {"0 to 50": 43, "50 to 100": 25, "100 to 150": 9, "150 to 200": 8, "200 to 250": 4, "250 to 300": 3, "300 to 350": 3, "over 350": 5}, "percent_of_heat_by_branch": {"1": 10, "2": 16, "3": 14, "4": 4, "5": 13, "6": 1, "7 to 90": 41}, "modes_that_carry_the_most_heat": [{"branch": 3, "at": "q = (1/7, 0, 0)", "equivalent_wavevectors": 6, "frequency_cm-1": 49, "speed_km_per_s": 5.0, "lifetime_ps": 18, "percent_of_heat": 11.2}, {"branch": 5, "at": "q = (1/7, 0, 1/3)", "equivalent_wavevectors": 12, "frequency_cm-1": 57, "speed_km_per_s": 4.6, "lifetime_ps": 6.6, "percent_of_heat": 5.8}, {"branch": 5, "at": "q = (0, 0, 1/3)", "equivalent_wavevectors": 2, "frequency_cm-1": 41, "speed_km_per_s": 5.0, "lifetime_ps": 29, "percent_of_heat": 5.5}, {"branch": 2, "at": "q = (1/7, 0, 0)", "equivalent_wavevectors": 6, "frequency_cm-1": 27, "speed_km_per_s": 2.8, "lifetime_ps": 23, "percent_of_heat": 4.6}, {"branch": 2, "at": "q = (1/7, 0, 1/3)", "equivalent_wavevectors": 12, "frequency_cm-1": 34, "speed_km_per_s": 2.8, "lifetime_ps": 14, "percent_of_heat": 4.3}, {"branch": 1, "at": "q = (1/7, 0, 1/3)", "equivalent_wavevectors": 12, "frequency_cm-1": 31, "speed_km_per_s": 2.8, "lifetime_ps": 8.6, "percent_of_heat": 3.0}, {"branch": 9, "at": "q = (1/7, 1/7, 0)", "equivalent_wavevectors": 6, "frequency_cm-1": 80, "speed_km_per_s": 3.8, "lifetime_ps": 9.1, "percent_of_heat": 2.4}, {"branch": 2, "at": "q = (1/7, 1/7, 1/3)", "equivalent_wavevectors": 12, "frequency_cm-1": 50, "speed_km_per_s": 2.6, "lifetime_ps": 9.7, "percent_of_heat": 2.2}], "heat_capacity_weighted_anharmonic_linewidth_percent_of_frequency": 1.9, "cubic_forces_at_classical_thermal_displacements_percent_of_harmonic": 14, "four_phonon_percent_of_heat_carrying_phonons_scattering": 12, "tunnelling_percent_of_conductivity": 13}, "structure": {"cell": {"a": 5.809, "c": 14.701}, "sites": [["Ba", "2b", 0, 0, 0.25], ["Ba", "4f", "1/3", "2/3", 0.0907], ["Pt", "4f", "1/3", "2/3", 0.6575], ["Zr", "2a", 0, 0, 0], ["O", "6h", 0.516, 0.032, 0.25], ["O", "12k", 0.1686, 0.3372, 0.5805]], "relaxed_in": "r²SCAN", "starting_structure": "a guess, made by putting other elements into another crystal's structure, and relaxing or resizing it with learned potentials"}, "ground_state": {"method": "r²SCAN", "program": "dft", "energy_above_hull_meV_per_atom": 0, "magnetic_order": "none"}, "notes_on_the_results": {"notes": ["The conductivity would be 13% higher without four-phonon scattering, and 1% lower in the relaxation-time approximation.", "Our own correction for the longest sound waves, which phono3py's mesh samples poorly, gives 14% of the conductivity.", "The grains' walls are taken to scatter every phonon. The conductivity in grains includes 0.44 W/(m K) of tunnelling, which was calculated again with the walls' scattering added to the modes' widths. The values by axis within one grain include tunnelling.", "Tunnelling isn't calculated again for the mean values without four-phonon scattering and with one isotope of each element, but is held at 0.44 W/(m K).", "By the fitted force constants, the lowest optical mode at Γ is 47 cm⁻¹, moving the atoms mostly perpendicular to c, with 39% of its kinetic energy on Ba (39% on Ba2), 27% on Pt, 20% on O (18% on O2) and 14% on Zr; and the lowest mode of the waves that double the cell, at A, is 24 cm⁻¹, moving the atoms mostly perpendicular to c, with 36% of its kinetic energy on Ba (27% on Ba2), 34% on Pt, 19% on O (15% on O2) and 10% on Zr. Under 40 cm⁻¹ the fit can be off by tens of cm⁻¹, and can hide a weak instability. A mode can be low because its atoms are heavy, so these shares needn't show which atom is held most loosely.", "A separate calculation of its harmonic spectrum, by frozen waves, found no imaginary mode at its own wavevectors.", "The remaining notes are on the crystal's structure and ground state.", "The ground state's band edges weren't searched for again with spin–orbit coupling, so its gap with that may be too wide."]}, "run_times": {"this_property": ["Drawing of randomly displaced supercells: 2 s on 4 vCPUs (AMD EPYC).", "r²SCAN single point, 48 runs: from 12 s (90 atoms, 4 k-points) to 50 s (150 atoms, 6 k-points) on 16 vCPUs (AMD EPYC), summing to 18 min.", "r²SCAN DFPT permittivity and Born charges with their ground state (30 atoms, 50 k-points, further k-points of its own for the field's response): 25 s on 16 vCPUs (AMD EPYC).", "phono3py and FourPhonon, phonon Boltzmann transport with three-phonon scattering and randomly sampled four-phonon processes, after a fit of force constants to given forces (30 atoms, 147 three-phonon q-points): 3.1 min on 16 vCPUs (AMD EPYC).", "Together these used 5.7 vCPU-hours."]}}